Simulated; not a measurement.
{"series": "Local modes of Si_Hf–Cu_i in monoclinic HfO₂, by charge", "what_changes": "the charge", "about": "These values are gathered from the members' own records, and the series may have further members that aren't given here. A pair of members is compared in the methods that have both. The methods disagree on it if two put it in opposite orders, each by more than any stated margin, and it's otherwise too close to tell if one is within that margin. Signs are counted likewise. A percentage is null where the mean size is within the margin. Agreement between methods doesn't show that they're right.", "quantities": [{"quantity": "the harmonic wavenumber of the highest local vibrational mode of the defect's light atoms and their neighbours, in cm⁻¹", "methods_and_checks": ["Plane-wave PAW DFT in VASP, by finite displacements, in cells of 64 to 224 sites. Each method relaxes the defect itself, on one fixed lattice. A mode counts as local only outside the host's phonon bands, so a defect with none may still vibrate faster than one whose mode lies in a gap between them. Another method's value is for the mode that is highest in r²SCAN, though it may not be that method's own highest. It's r²SCAN's value times their ratio, which may be from a smaller cell or fewer k-points. A small v is a vacancy. For modes of heavier atoms, r²SCAN passed a check against 45 measured lines in semiconductors, with none in an oxide. It found no mode for one. Its harmonic values of the rest were 2.0% off on average and 9% at worst, and its changes between defects in one host were 8% off, with the right sign in 269 of the 270 that were over 3%. HSE06 was about 2% off, and PBEsol and RPBE 3 to 4% too low."], "members": [{"member": "-1", "note": "In r²SCAN it lies 5% above the host's phonon bands, but so near them that the longest longitudinal optical waves, which the cell lacks, may reach it. The light atom with the largest share is Si (17%), which is nearest to O at 1.68 Å and O at 1.68 Å.", "r²SCAN": 861.0, "HSE06": 865.0, "PBEsol": 828.0, "RPBE": 842.0}, {"member": "0", "note": "In r²SCAN it lies 15% above the host's phonon bands. The light atom with the largest share is Si (30%), which is nearest to O at 1.64 Å and O at 1.64 Å.", "r²SCAN": 943.0, "HSE06": 949.0, "PBEsol": 908.0, "RPBE": 922.0}, {"member": "+1", "note": "In r²SCAN it lies 3% above the host's phonon bands, but so near them that the longest longitudinal optical waves, which the cell lacks, may reach it. The light atom with the largest share is Si (27%), which is nearest to O at 1.67 Å and O at 1.79 Å. Its form may be metastable in r²SCAN.", "r²SCAN": 848.0, "HSE06": 860.0, "PBEsol": 817.0, "RPBE": 816.0}, {"member": "+2", "note": "In r²SCAN it lies 5% above the host's phonon bands, but so near them that the longest longitudinal optical waves, which the cell lacks, may reach it. The light atom with the largest share is Si (28%), which is nearest to O at 1.66 Å and O at 1.75 Å.", "r²SCAN": 860.0, "HSE06": 876.0, "PBEsol": 827.0, "RPBE": 828.0}, {"member": "+3", "note": "In r²SCAN it lies 5% above the host's phonon bands, but so near them that the longest longitudinal optical waves, which the cell lacks, may reach it. The light atom with the largest share is Si (27%), which is nearest to O at 1.66 Å and O at 1.73 Å.", "r²SCAN": 862.0, "HSE06": 877.0, "PBEsol": 830.0, "RPBE": 831.0}], "agreement": {"margin": 10.0, "all methods": {"on_each_member's_sign": {"agree": 5, "disagree": 0}, "on_each_pair's_order": {"agree": 5, "disagree": 2, "too_close_to_tell": 3}}, "HSE06 against r²SCAN": {"on_each_member's_sign": {"agree": 5, "disagree": 0}, "on_each_pair's_order": {"agree": 6, "disagree": 0, "too_close_to_tell": 4}, "mean_difference": 10.6, "mean_absolute_difference_as_percent_of_the_mean_size": 1.2, "mean_absolute_difference_in_changes_between_members_as_percent_of_their_mean_size": 17.2}, "PBEsol against r²SCAN": {"on_each_member's_sign": {"agree": 5, "disagree": 0}, "on_each_pair's_order": {"agree": 6, "disagree": 0, "too_close_to_tell": 4}, "mean_difference": -32.8, "mean_absolute_difference_as_percent_of_the_mean_size": 3.7, "mean_absolute_difference_in_changes_between_members_as_percent_of_their_mean_size": 4.7}, "RPBE against r²SCAN": {"on_each_member's_sign": {"agree": 5, "disagree": 0}, "on_each_pair's_order": {"agree": 7, "disagree": 0, "too_close_to_tell": 3}, "mean_difference": -27.0, "mean_absolute_difference_as_percent_of_the_mean_size": 3.1, "mean_absolute_difference_in_changes_between_members_as_percent_of_their_mean_size": 19.3}}}]}